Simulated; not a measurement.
{"formula": "Mg4P2O", "space_group": "I4/mmm", "property": "band gap", "method": {"name": "HSE06, without phonons or spin–orbit coupling, but for the values that name the coupling", "program": "dft", "known_error": "In our tests on 150 semiconductors to which it gave 1 to 4 eV, HSE06 missed the measured gap by 0.3 eV on average, and was up to about 1 eV too narrow in ionic ones."}, "notes": ["Coordinates of k are in the reciprocal axes of the conventional cell."], "values": {"band_gap_eV": 2.24, "gap_type": "indirect", "valence_top_at": "Γ", "conduction_bottom_at": "zone-boundary point k = (0.5, 0.5, 0)", "least_direct_gap_eV": 2.6, "least_direct_gap_at": "zone-boundary point k = (0, 0, 1)", "band_gap_with_spin_orbit_eV": 2.24}, "structure": {"cell": {"a": 4.018, "c": 13.427}, "sites": [["Mg", "4c", 0, 0.5, 0], ["Mg", "4e", 0, 0, 0.171], ["P", "4e", 0, 0, 0.3614], ["O", "2a", 0, 0, 0]], "relaxed_in": "r²SCAN", "starting_structure": "a guess, made by putting other elements into another crystal's structure, and relaxing or resizing it with learned potentials"}, "ground_state": {"method": "r²SCAN", "program": "dft", "energy_above_hull_meV_per_atom": 94, "band_gap_eV": 1.98, "magnetic_order": "none"}, "notes_on_the_results": {"notes": ["Spin–orbit coupling doesn't change the gap in r²SCAN on this structure, and so is taken not to change HSE06's."]}, "run_times": {"this_property": ["HSE06 single point with band energies (7 atoms, 147 k-points, bands at 6 k-points): 13 s on 16 vCPUs (AMD EPYC).", "r²SCAN+SOC single point with band energies (7 atoms, 100 k-points, with a search for the band edges over many further k-points): 5 s on 16 vCPUs (AMD EPYC).", "Together these used 4.8 vCPU-minutes.", "Of these, the runs added for a study of the band edges with spin–orbit coupling (methods run: r²SCAN+SOC) used 80 vCPU-seconds.", "A calculation may also rest on runs that weren't added for it."]}}